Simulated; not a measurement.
{"reaction": "Ti(OH)3F + H2O → Ti(OH)4 + HF", "what": "Protolysis in the gas: the OH of H2O takes the place of F on Ti, and that leaves with its H.", "about": "One reaction of two uncharged molecules in the gas. The first is a precursor for atomic layer or chemical vapour deposition, a fragment of one or the product of its earlier exchanges, and the other a co-reactant, etchant, by-product or radical that it may meet. Such reactions run where doses overlap, and are only analogues of those on a surface. The reaction was listed by rule, so the same pair may react faster in another way, and its molecules may never have been made. Each is taken as a monomer, though some, such as BH3 and many of Al's, dimerise. Formulas show which atoms are joined, and no multiple bonds.", "method": {"program": "PySCF 2.15.1, in Gaussian basis sets with density fitting. Elements beyond Kr have scalar-relativistic core potentials, and lighter ones no relativity.", "search": "The learned potential OrbMol-v2 searched each molecule's shapes, conformers and spins. It sought the path from random guesses with the bonds half made, and by drawing the free molecules together, and followed each saddle down on both sides. Isomers of one complex are taken to interconvert freely.", "structures": "The lowest few forms of each molecule and the lowest path's saddles were relaxed in ωB97X-D3(BJ), in def2-TZVP with def2-SVP on C and H. So were that path's intermediates, and the reactants' complex and the deepest one where the potential binds them by over 34 kJ/mol, in one whole spin. That functional also gave the harmonic vibrations (by finite differences), the dipoles, the Mayer bond orders and the Hirshfeld charges, whose free atoms are spherical, spin-restricted Hartree–Fock ones.", "energies": "Single points on those structures in def2-TZVPD, with no counterpoise correction. ωB97M-V is the main method, and each molecule has the spin that is lowest in it. Open shells are unrestricted, and so is a singlet saddle, pair's complex or molecule with a partly filled d shell, where ωB97X-D3(BJ) finds that lower. Those states were tested for stability only in that functional, from which the others start. The d⁰ molecules of Cr, Ru and Os were tested too, unless a doubt says otherwise, but are taken as open shells only where all four functionals prefer that by 8 kJ/mol or more, since exact exchange favours it. Other singlet molecules are restricted and untested. r²SCAN has no exact exchange, and usually puts barriers too low. Spin–orbit coupling is left out, but for the levels of free O, OH and halogen atoms, which are from separate first-order PBE0 runs in our DFT code.", "CCSD(T)": "On restricted Hartree–Fock orbitals with a frozen core, in def2-TZVPP, plus MP2's change on going to def2-QZVPP. It isn't extrapolated to a complete basis. Transition metals' outer s and p shells, and the d shells of Ga to Br and In to I, are correlated in these valence bases with no counterpoise correction, which overbinds their saddles and complexes (by up to 26 kJ/mol, or 39%, in a few tests in MP2).", "thermal_terms": "Ideal gases at 1 bar, of rigid rotors with unscaled harmonic vibrations, each in one conformer. The entropy of modes under about 100 cm⁻¹ is damped by Grimme's formula. All the methods share these terms.", "rates": "Transition-state theory from the free reactants over each saddle, with Eckart's tunnelling. That is in series with their meeting, as hard spheres 5 Å across, and with the products' parting, by detailed balance with such a meeting (or for a single product, with its falling apart at kT/h). They're forward rates, in the limit of high pressure, with any complex in a steady state. An error of 10 kJ/mol changes one eightfold at 300 °C. The shared entropies' error can be tenfold too, and isn't in the spread."}, "known_errors": ["Against measurements on small molecules, ωB97M-V missed three of our five marks. Its reaction enthalpies are off by 7 kJ/mol on average (8%) in 27 cases with no transition metal, which passed, and by 20 (24%) in 14 with one, which missed. Its 16 rates of abstraction are off threefold on average, which passed. Its 12 other rates are off twentyfold, and their changes between like cases by 106%, which missed. The worst are its only two of transition metals: Ti(NMe2)4 with NH3 is ten million times too slow, for no known reason, and Fe(CO)4 with H2, which changes spin, 20,000 times too fast. Its 20 activation energies are off by 7 kJ/mol (42%), which missed. In that order CCSD(T), which lacks that Ti case, is off by 6%, 16%, elevenfold, eightfold and 21%. Four more cases have no calculated rate. Nearly all the rates are of silanes and germanes, and none is of Mo, W, Ru, Rh or Ir, nor of an exchange between centres, a silylation, an addition to an oxo or a transfer of O.", "In 47 random cases with a rate, most of them small, a separate search from other random starts gave one over ten times higher in 1 (2%), by 300,000 times, and over ten times lower in 2.", "DFT refines only the potential's lowest saddle for a stage, unless that fails. "], "molecules": {"Ti(OH)3F": {"spin": "singlet", "reacting_bonds": ["Ti–F 1.78 Å, order 0.90"], "dipole_D": 3.56, "symmetry_number": 3}, "H2O": {"spin": "singlet", "reacting_bonds": ["H–O 0.96 Å, order 1.00"], "dipole_D": 2.05, "symmetry_number": 2}, "Ti(OH)4": {"spin": "singlet", "reacting_bonds": ["Ti–O 1.80 Å, order 1.05"], "dipole_D": 0.01, "symmetry_number": 2}, "HF": {"spin": "singlet", "reacting_bonds": ["H–F 0.93 Å, order 0.97"], "dipole_D": 1.9, "symmetry_number": 1}}, "reaction_enthalpy_at_298_K_kJ_mol": {"ωB97M-V": 52.5, "PW6B95-D3(BJ)": 52.7, "PBE0-D3(BJ)": 51.9, "r²SCAN-D4": 55.6, "CCSD(T)": 46.8, "range": "8.8 kJ/mol, 17% of their mean size", "signs": "agree"}, "of_which_zero_point_kJ_mol": -3.6, "reaction_entropy_at_298_K_J_mol_K": -6.9, "ωB97M-V_reaction_free_energy_at_1_bar_kJ_mol": {"100 °C": 55.0, "200 °C": 55.5, "300 °C": 55.7, "400 °C": 55.8}, "paths": [{"whole_spin": "singlet", "tries": 300, "path": "The lowest found. A lower one may exist.", "stages": [{"saddle_between": "the reactants' complex and the products' complex, by descents in DFT", "imaginary_mode_cm-1": "443i", "enthalpy_over_the_free_reactants_at_298_K_kJ_mol": {"ωB97M-V": 30.8, "PW6B95-D3(BJ)": 33.5, "PBE0-D3(BJ)": 28.1, "r²SCAN-D4": 19.1, "CCSD(T)": 28.0, "range": "14.4 kJ/mol, 52% of their mean size", "signs": "agree"}, "of_which_zero_point_kJ_mol": 2.4, "entropy_at_298_K_J_mol_K": -157.8, "parting": ["Ti–F 2.24 Å, order 0.39", "H–O 1.20 Å, order 0.47"], "forming": ["Ti–O 1.99 Å, order 0.65", "H–F 1.15 Å, order 0.47"], "charge_on_the_first_reactants_atoms_e": -0.05, "structure_Å": "Ti 0.00 0.00 0.00; F -1.43 1.32 1.10; O 0.81 -1.43 -0.69; H 0.66 -1.92 -1.51; O 1.25 0.73 1.05; H 1.10 1.57 1.50; O -0.51 0.94 -1.44; H -1.01 1.77 -1.33; O -1.47 -0.91 0.98; H -1.71 0.22 1.30; H -1.35 -1.60 1.64"}], "lowest_complexes_found": [{"what": "the reactants' complex", "enthalpy_over_the_free_reactants_at_298_K_kJ_mol": {"ωB97M-V": -36.4, "PW6B95-D3(BJ)": -33.9, "PBE0-D3(BJ)": -32.7, "r²SCAN-D4": -39.4, "range": "6.7 kJ/mol, 19% of their mean size", "signs": "agree"}, "entropy_at_298_K_J_mol_K": -140.7, "parting": ["Ti–F 1.80 Å, order 0.86", "H–O 0.97 Å, order 0.96"], "forming": ["Ti–O 2.42 Å, order 0.28", "H–F 2.40 Å, order 0.00"], "charge_on_the_first_reactants_atoms_e": -0.16}]}], "rates": {"°C": [100, 200, 300, 400], "log10_rate_constant_cm3_per_molecule_and_s": {"ωB97M-V": [-19.0, -17.9, -17.2, -16.7], "PW6B95-D3(BJ)": [-19.4, -18.2, -17.4, -16.9], "PBE0-D3(BJ)": [-18.6, -17.6, -17.0, -16.5], "r²SCAN-D4": [-17.7, -16.7, -16.1, -15.8], "CCSD(T)": [-18.6, -17.6, -16.9, -16.4], "range": [1.7, 1.5, 1.3, 1.1]}, "ωB97M-V_log10_chance_per_collision": [-9.7, -8.7, -8.0, -7.5], "ωB97M-V_limited_at_300_°C_by": "a saddle", "ωB97M-V_tunnelling_factor_at_the_highest_saddle": [1.0, 1.0, 1.0, 1.0]}, "run_times": ["search over shapes, conformers and spins, with the learned potential OrbMol-v2, 4 runs (2 to 9 atoms): 12 to 42 s each on 4 vCPUs (AMD EPYC, Intel Xeon).", "ωB97X-D3(BJ) relaxations and vibrations, and single points in four functionals, in PySCF, 2 runs (8 to 9 atoms): 279 to 307 s each on 8 vCPUs (AMD EPYC).", "ωB97X-D3(BJ) relaxations and vibrations, and single points in four functionals, in PySCF, 2 runs (2 to 3 atoms): 10 to 18 s each on 4 vCPUs (AMD EPYC).", "search for a reaction's path, with the learned potential OrbMol-v2, 2 runs (11 atoms): 188 to 353 s each on 16 vCPUs (AMD EPYC, Intel Xeon).", "ωB97X-D3(BJ) saddle search and vibrations, and single points in four functionals, in PySCF (11 atoms): 1,093 s on 8 vCPUs (AMD EPYC).", "ωB97X-D3(BJ) relaxation of a complex, its vibrations, and single points in four functionals, in PySCF (11 atoms): 795 s on 8 vCPUs (AMD EPYC).", "CCSD(T) in a triple-zeta basis, and MP2 in that and a quadruple-zeta one, in PySCF (11 atoms): 1,004 s on 16 vCPUs (AMD EPYC).", "CCSD(T) in a triple-zeta basis, and MP2 in that and a quadruple-zeta one, in PySCF, 2 runs (8 to 9 atoms): 453 to 1,013 s each on 8 vCPUs (Intel Xeon).", "CCSD(T) in a triple-zeta basis, and MP2 in that and a quadruple-zeta one, in PySCF, 2 runs (2 to 3 atoms): 4 to 5 s each on 4 vCPUs (AMD EPYC)."]}